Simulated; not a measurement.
{"series": "N replaced by 2 O (3/4 for each (1×1) cell), on bare (100) faces of the class: metallic nitride", "what_changes": "the material, and with it the slab's cell and thickness", "about": "These values are gathered from the members' own records, and the series may have further members that aren't given here. A pair of members is compared in the methods that have both. The methods disagree on it if two put it in opposite orders, each by more than any stated margin, and it's otherwise too close to tell if one is within that margin. Signs are counted likewise. A percentage is null where the mean size is within the margin. Agreement between methods doesn't show that they're right.", "quantities": [{"quantity": "the mean energy of N(surface) + 2 H₂O(g) → 2 O(surface) + NH₃(g) + 1/2 H₂(g), in eV", "methods_and_checks": [{"for": ["bare HfN(100), at 7.4 per nm²", "bare NbN(100), at 7.7 per nm²", "bare TiN(100), at 8.4 per nm²", "bare VN(100), at 9.0 per nm²", "bare ZrN(100), at 7.2 per nm²"], "about": "r²SCAN+rVV10, on the lowest structures that a search on learned potentials and DFT's relaxations found. A mean or a change counts from the starting surface. RPBE and rev-vdW-DF2 are single points on the r²SCAN+rVV10 structures and lattice, and of those only rev-vdW-DF2 has dispersion. The cell keeps the untreated lattice, so a modified layer can be strained. Energies have no zero-point, thermal or spin–orbit terms, and none is a barrier. These values haven't been checked against measurements."}, {"for": ["bare cubic TaN(100), at 7.8 per nm²"], "about": "r²SCAN+rVV10, on the lowest structures that a search on learned potentials and DFT's relaxations found. A mean or a change counts from the starting surface. RPBE and rev-vdW-DF2 are single points on the r²SCAN+rVV10 structures and lattice, and of those only rev-vdW-DF2 has dispersion. The cell keeps the untreated lattice, so a modified layer can be strained. Energies have no zero-point, thermal or spin–orbit terms, and none is a barrier. These values haven't been checked against measurements. "}], "members": [{"member": "bare HfN(100), at 7.4 per nm²", "note": "Back bonds broken in the cell, besides those of the atoms that were exchanged: 2. Added atoms that lie beneath a neighbour: 0. Atoms other than H, N, O, S and halogens that lie over 1.2 Å from the starting places that they best match: 2 Hf (up to 5.5 Å; 2 lifted by over 1.5 Å, and at most 2.3). New bonds among the surface's own atoms: 2 Hf–N. Its own record lists a doubt.", "r²SCAN+rVV10": -3.3, "RPBE": -2.7, "rev-vdW-DF2": -2.95}, {"member": "bare NbN(100), at 7.7 per nm²", "note": "Back bonds broken in the cell, besides those of the atoms that were exchanged: 3. Added atoms that lie beneath a neighbour: 1. Atoms other than H, N, O, S and halogens that lie over 1.2 Å from the starting places that they best match: 2 Nb (up to 5.5 Å; 2 lifted by over 1.5 Å, and at most 2.7). New bonds among the surface's own atoms: 1 Nb–N.", "r²SCAN+rVV10": -1.95, "RPBE": -1.52, "rev-vdW-DF2": -1.68}, {"member": "bare TiN(100), at 8.4 per nm²", "note": "Back bonds broken in the cell, besides those of the atoms that were exchanged: 6. Added atoms that lie beneath a neighbour: 2. Atoms other than H, N, O, S and halogens that lie over 1.2 Å from the starting places that they best match: 4 Ti (up to 3.1 Å; 4 lifted by over 1.5 Å, and at most 1.9).", "r²SCAN+rVV10": -2.36, "RPBE": -1.94, "rev-vdW-DF2": -2.08}, {"member": "bare VN(100), at 9.0 per nm²", "note": "Back bonds broken in the cell, besides those of the atoms that were exchanged: 6. Added atoms that lie beneath a neighbour: 4. Atoms other than H, N, O, S and halogens that lie over 1.2 Å from the starting places that they best match: 4 V (up to 2.7 Å; 2 lifted by over 1.5 Å, and at most 1.9). Its own record lists a doubt.", "r²SCAN+rVV10": -1.69, "RPBE": -1.05, "rev-vdW-DF2": -1.22}, {"member": "bare ZrN(100), at 7.2 per nm²", "note": "Back bonds broken in the cell, besides those of the atoms that were exchanged: 2. Added atoms that lie beneath a neighbour: 0. Atoms other than H, N, O, S and halogens that lie over 1.2 Å from the starting places that they best match: 2 Zr (up to 5.5 Å; 2 lifted by over 1.5 Å, and at most 2.3). New bonds among the surface's own atoms: 2 Zr–N.", "r²SCAN+rVV10": -3.07, "RPBE": -2.51, "rev-vdW-DF2": -2.77}, {"member": "bare cubic TaN(100), at 7.8 per nm²", "note": "Back bonds broken in the cell, besides those of the atoms that were exchanged: 8. Added atoms that lie beneath a neighbour: 1. Atoms other than H, N, O, S and halogens that lie over 1.2 Å from the starting places that they best match: 4 Ta (up to 3.3 Å; 3 lifted by over 1.5 Å, and at most 2.5). Its own record lists a doubt.", "r²SCAN+rVV10": -2.91, "RPBE": -2.51, "rev-vdW-DF2": -2.52}], "agreement": {"margin": 0.03, "all methods": {"on_each_member's_sign": {"agree": 6, "disagree": 0}, "on_each_pair's_order": {"agree": 14, "disagree": 0, "too_close_to_tell": 1}}, "RPBE against r²SCAN+rVV10": {"on_each_member's_sign": {"agree": 6, "disagree": 0}, "on_each_pair's_order": {"agree": 14, "disagree": 0, "too_close_to_tell": 1}, "mean_difference": 0.508, "mean_absolute_difference_as_percent_of_the_mean_size": 20.0, "mean_absolute_difference_in_changes_between_members_as_percent_of_their_mean_size": 15.6}, "rev-vdW-DF2 against r²SCAN+rVV10": {"on_each_member's_sign": {"agree": 6, "disagree": 0}, "on_each_pair's_order": {"agree": 15, "disagree": 0}, "mean_difference": 0.343, "mean_absolute_difference_as_percent_of_the_mean_size": 13.5, "mean_absolute_difference_in_changes_between_members_as_percent_of_their_mean_size": 11.5}}}, {"quantity": "the change of the work function, in eV", "methods_and_checks": [{"for": ["bare HfN(100), at 7.4 per nm²", "bare NbN(100), at 7.7 per nm²", "bare TiN(100), at 8.4 per nm²", "bare VN(100), at 9.0 per nm²", "bare ZrN(100), at 7.2 per nm²"], "about": "r²SCAN+rVV10, on the lowest structures that a search on learned potentials and DFT's relaxations found. A mean or a change counts from the starting surface. RPBE and rev-vdW-DF2 are single points on the r²SCAN+rVV10 structures and lattice, and of those only rev-vdW-DF2 has dispersion. The cell keeps the untreated lattice, so a modified layer can be strained. Energies have no zero-point, thermal or spin–orbit terms, and none is a barrier. These values haven't been checked against measurements. A rebuilt layer's shift of levels depends on the structure that its search ended in, which all the methods share. In 76 such layers a second search moved it by a mean 22% (0.24 eV) in r²SCAN+rVV10, and by up to 2 eV, with a change of sign. It moved 78 plain overlayers' shifts by a mean 4%, and seven of those by 0.05 to 0.5 eV."}, {"for": ["bare cubic TaN(100), at 7.8 per nm²"], "about": "r²SCAN+rVV10, on the lowest structures that a search on learned potentials and DFT's relaxations found. A mean or a change counts from the starting surface. RPBE and rev-vdW-DF2 are single points on the r²SCAN+rVV10 structures and lattice, and of those only rev-vdW-DF2 has dispersion. The cell keeps the untreated lattice, so a modified layer can be strained. Energies have no zero-point, thermal or spin–orbit terms, and none is a barrier. These values haven't been checked against measurements. A rebuilt layer's shift of levels depends on the structure that its search ended in, which all the methods share. In 76 such layers a second search moved it by a mean 22% (0.24 eV) in r²SCAN+rVV10, and by up to 2 eV, with a change of sign. It moved 78 plain overlayers' shifts by a mean 4%, and seven of those by 0.05 to 0.5 eV."}], "members": [{"member": "bare HfN(100), at 7.4 per nm²", "note": "Its own record lists a doubt.", "r²SCAN+rVV10": 0.46, "RPBE": 0.64, "rev-vdW-DF2": 0.49}, {"member": "bare NbN(100), at 7.7 per nm²", "r²SCAN+rVV10": 2.42, "RPBE": 2.35, "rev-vdW-DF2": 2.18}, {"member": "bare TiN(100), at 8.4 per nm²", "r²SCAN+rVV10": 0.78, "RPBE": 0.82, "rev-vdW-DF2": 0.71}, {"member": "bare VN(100), at 9.0 per nm²", "note": "Its own record lists a doubt.", "r²SCAN+rVV10": 1.39, "RPBE": 1.04, "rev-vdW-DF2": 0.91}, {"member": "bare ZrN(100), at 7.2 per nm²", "r²SCAN+rVV10": 0.79, "RPBE": 0.9, "rev-vdW-DF2": 0.72}, {"member": "bare cubic TaN(100), at 7.8 per nm²", "note": "Its own record lists a doubt.", "r²SCAN+rVV10": 1.74, "RPBE": 1.7, "rev-vdW-DF2": 1.56}], "agreement": {"margin": 0.03, "all methods": {"on_each_member's_sign": {"agree": 6, "disagree": 0}, "on_each_pair's_order": {"agree": 14, "disagree": 0, "too_close_to_tell": 1}}, "RPBE against r²SCAN+rVV10": {"on_each_member's_sign": {"agree": 6, "disagree": 0}, "on_each_pair's_order": {"agree": 14, "disagree": 0, "too_close_to_tell": 1}, "mean_difference": -0.0217, "mean_absolute_difference_as_percent_of_the_mean_size": 10.4, "mean_absolute_difference_in_changes_between_members_as_percent_of_their_mean_size": 24.6}, "rev-vdW-DF2 against r²SCAN+rVV10": {"on_each_member's_sign": {"agree": 6, "disagree": 0}, "on_each_pair's_order": {"agree": 14, "disagree": 0, "too_close_to_tell": 1}, "mean_difference": -0.168, "mean_absolute_difference_as_percent_of_the_mean_size": 14.1, "mean_absolute_difference_in_changes_between_members_as_percent_of_their_mean_size": 23.9}}}]}